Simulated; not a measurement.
{"material": "Fd-3m MgAl₂O₄(100) on Fm-3m CrN(100)", "family": "junctions of semiconductors and insulators", "design": {"substrate": "CrN", "film": "MgAl2O4", "fit": 1}, "method": "One abrupt interface between two stoichiometric slabs in vacuum, at 0 K, with the film strained to the substrate. Indices are on the axes of each space group's standard setting. Each crystal was relaxed beforehand in r²SCAN+rVV10 in VASP. The learned potential PET-MAD ranked its faces and endings, and with D3 chose the arrangement, and but for magnetic metals and some other magnets set the film's thinning and inner displacements and each slab's far face, which DFT holds as they are. r²SCAN+rVV10 in our DFT code (PAW, 480 eV, dipole correction) relaxed up to 6 Å on each side of the interface, and the same atoms of each slab alone, for up to three pairs of endings. The values are those of the pair with the highest work of separation less the cost of its two cuts, which is the potential's less what the bare slabs gain in DFT. That pair's bare film is then compared, by its shape, with a table, made once beforehand, of the substrates that this library's calculations relaxed for the same cut of its face. Here the most like of them lies clearly above the lowest in a cell that tiles this one, of those with no more paired anions. So the film is also started from that lowest slab, strained to fit, and relaxed and run in the same way as the search's. It ends 0.95 J/m² lower, so the work of separation, the film's bare levels and the dipole are that film's. The field that carries the film's band edges to the interface in the joined cell is still fitted with the search's own film. Band edges are those of the unstrained bulk crystals in HSE06, plus any spin–orbit shift, lined up by the atoms' potentials in each slab's middle, and followed to the interface along any field there.", "check_against_measurements": {"summary": "The valence offsets were compared with published measurements on 103 pairs, whatever face was measured, and the conduction offsets on 40, many of them derived from measured gaps. They were 0.91 and 0.93 eV off (root mean square). Half of the valence offsets were within 0.38 eV, but 19 missed by over 1 eV, and the worst by 3.9 eV. Sorted afterwards, those with a face that is said to be made neutral by a partly filled plane, or with a warning of a field, did no better than predicting no change, and those with a gap of over 6 eV were about 1.2 eV off. The work and the dipole are unchecked. About a fifth of the library was added after this comparison: most of its magnets, ordered alloys and semimetals, every crystal of over 24 atoms, and those with Pr, Nd or a noble gas.", "properties": {"valence offset": {"bar": "missed, with a mean error in a change of 0.92 eV, against a bar of 0.35 and 1.76 for predicting no change", "least_change_taken_as_resolved": "0.95 eV"}, "conduction offset": {"bar": "missed, with a mean error in a change of 0.70 eV, against a bar of 0.35 and 1.42 for predicting no change", "least_change_taken_as_resolved": "0.95 eV"}}}, "known_limit": "Our DFT code often warns that a k-mesh, which is shifted off Γ, lacks the crystal's symmetry. For 107 bulk crystals with that warning, the HSE06 gaps were within 0.1 eV of VASP's. Its effect on the slabs is untested.", "warnings": ["Real CrN has another antiferromagnetic order than this one.", "HSE06 can miss a magnet's gap by over 1 eV. It makes those of iron(III)'s and chromium(III)'s oxides too wide, and those of manganese(II)'s compounds too narrow.", "Nothing tests how far the two crystals would react in time, or whether this interface could be grown. Other faces, endings or oxygen contents can give very different values."], "caution": "Some of these results are doubtful; see the notes after them.", "substrate": {"formula": "CrN", "space_group": "Fm-3m", "lattice_lengths_A": [4.15, 4.15, 4.15], "face": "(100)", "cells_in_the_ending": 1, "outer_planes_before_relaxing": "Cr₂N₂, Cr₂N₂ at 2.1 Å", "on_the_relaxed_bare_face": "each element's outermost atom lies at a depth of 0.0 Å for N and 0.1 Å for Cr", "space_group_note": "The group is that without the spins. The cell was relaxed in a magnetic order of lower symmetry.", "hse06_gap_eV": 1.6, "r2scan_rvv10_gap_without_spin_orbit_coupling_eV": 0.29, "spin_orbit_coupling_included": false, "bare_ionisation_energy_eV": 4.91, "bare_electron_affinity_eV": 3.3}, "film": {"formula": "MgAl2O4", "space_group": "Fd-3m", "lattice_lengths_A": [8.062, 8.062, 8.062], "face": "(100)", "cells_in_the_ending": 1, "outer_planes_before_relaxing": "AlO₂, Mg at 1.1 Å, Al₂O₄ at 2.1 Å (the cut goes through a plane of Al₂O₄, and leaves it partly filled, with AlO₂)", "on_the_relaxed_bare_face": "each element's outermost atom lies at a depth of 0.0 Å for O, 0.9 Å for Al and 1.3 Å for Mg", "note": "The lattice lengths are the unstrained crystal's, and the bare levels the strained film's.", "hse06_gap_eV": 7.27, "r2scan_rvv10_gap_without_spin_orbit_coupling_eV": 6.22, "spin_orbit_coupling_included": false, "bare_ionisation_energy_eV": 8.82, "bare_electron_affinity_eV": 1.55}, "fit": "1 cell of MgAl₂O₄(100) on 2 of CrN(100), with [01-1] along [01-1], in 34.4 Å² and 151 atoms; the film is strained by +4.7% and +1.1% in the plane and −3.3% along its normal", "values": {"valence_offset_eV": null, "conduction_offset_eV": null, "work_of_separation_J_per_m2": null, "shortest_distance_across_A": null, "interface_dipole_eV": null, "alignment": null}, "standard_errors": {}, "definitions": {"valence_offset_eV": "The film's valence edge less the substrate's.", "conduction_offset_eV": "The film's conduction edge less the substrate's.", "work_of_separation_J_per_m2": "The energy to part the interface into two relaxed slabs, with the film still strained.", "shortest_distance_across_A": "The shortest distance between an atom of the substrate and one of the film.", "interface_dipole_eV": "How far joining raises the film's levels against the substrate's, from where a common vacuum level puts them."}, "search": ["CrN ends, before relaxing and in one cell of its face, in Cr₂N₂, Cr₂N₂ at 2.1 Å", "MgAl₂O₄ ends, before relaxing and in one cell of its face, in AlO₂, Mg at 1.1 Å, Al₂O₄ at 2.1 Å (the cut goes through a plane of Al₂O₄, and leaves it partly filled, with AlO₂)", "the potential has no spin, and was given Al in place of Cr", "in the search, magnetic CrN kept its bulk's structure throughout"], "other_endings": [], "bonding": null, "magnetism": ["bulk CrN is antiferromagnetic, with 2.8 µB on Cr, which came lowest from 3 collinear starts in VASP's r²SCAN before it was relaxed, by 23 meV for each magnetic atom; longer and non-collinear orders weren't tried, and the real crystal's may differ", "in our DFT code's spheres, which differ from VASP's, its magnetic atoms nearest the interface have 2.2 to 2.5 µB on Cr, against 2.3 µB on Cr at the bare face; inside the slab they have 2.3 to 2.4 µB on Cr", "CrN's cells are counted as magnetic ones, and its slab's moments needn't cancel", "with spins started as in the bulk, the joined cell has 1.0 µB, and its parts 0.0"], "moments_of_the_structures_atoms_bohr_magnetons": [2.42, -0.0, -2.42, 0.0, 2.35, 0.04, -2.35, -0.04, 2.37, -0.0, -2.36, 0.0, 2.36, -0.0, -2.36, 0.0, 2.36, 0.0, -2.36, -0.0, 2.37, 0.0, -2.36, -0.0, 2.37, 0.0, -2.36, -0.0, 2.34, 0.0, -2.36, -0.0, 2.32, -0.0, -2.32, -0.01, 2.35, 0.01, -2.23, -0.01, 2.28, 0.02, -2.19, 0.01, 2.42, -0.0, -2.42, 0.0, 2.35, 0.04, -2.35, -0.04, 2.37, -0.0, -2.36, 0.0, 2.36, -0.0, -2.36, 0.0, 2.37, 0.0, -2.36, -0.0, 2.36, 0.0, -2.36, -0.0, 2.37, 0.0, -2.36, -0.0, 2.35, 0.0, -2.33, -0.0, 2.35, 0.01, -2.35, -0.01, 2.24, -0.0, -2.29, 0.03, 2.46, 0.01, -2.21, -0.02, 0.0, -0.0, 0.0, 0.0, 0.0, -0.0, 0.0, 0.0, -0.0, 0.0, 0.0, -0.0, 0.0, 0.0, -0.0, -0.0, -0.0, -0.0, -0.0, 0.0, 0.0, 0.0, 0.0, -0.0, -0.0, -0.0, -0.0, -0.0, 0.0, -0.0, 0.0, -0.0, 0.0, 0.0, 0.0, 0.0, 0.0, 0.0, 0.0, 0.0, 0.0, -0.0, 0.0, 0.0, 0.0, 0.0, 0.0, 0.0, 0.0, 0.0, 0.0, 0.0, -0.0, 0.01, 0.01, 0.0, 0.0, 0.0, 0.0, 0.01, 0.03, 0.01, 0.02], "structure": {"cell_A": [[0.0, 5.765, 0.0], [-5.971, 0.0, 0.0], [0.0, 0.0, 53.76]], "symbols": "Cr N Cr N Cr N Cr N Cr N Cr N Cr N Cr N Cr N Cr N Cr N Cr N Cr N Cr N Cr N Cr N Cr N Cr N Cr N Cr N Cr N Cr N Cr N Cr N Cr N Cr N Cr N Cr N Cr N Cr N Cr N Cr N Cr N Cr N Cr N Cr N Cr N Cr N Cr N Cr N Cr N Cr N Cr N Cr N O Al O Mg O O Al Al O O Mg O O Al Al O O Mg O O Al Al O O Mg O O Al Al O O Mg O O Al Al O O Mg O O Al Al O O Mg O O Al Al O O Mg O O Al Al O O Mg O Al O", "substrate_atoms": 88, "positions_from_the_learned_potential_A": [[-0.0, 1.84, 6.56], [-1.49, 3.28, 6.56], [-0.0, 4.72, 6.56], [-1.49, 0.4, 6.56], [-1.49, 3.38, 8.64], [-0.0, 4.83, 8.64], [-1.49, 0.5, 8.64], [-0.0, 1.94, 8.64], [-0.0, 4.93, 10.71], [-1.49, 0.61, 10.71], [-0.0, 2.05, 10.71], [-1.49, 3.49, 10.71], [-1.49, 0.71, 12.78], [-0.0, 2.15, 12.78], [-1.49, 3.59, 12.78], [-0.0, 5.03, 12.78], [-0.0, 2.26, 14.85], [-1.49, 3.7, 14.85], [-0.0, 5.14, 14.85], [-1.49, 0.82, 14.85], [-1.49, 3.8, 16.92], [-0.0, 5.24, 16.92], [-1.49, 0.92, 16.92], [-0.0, 2.36, 16.92], [-0.0, 5.35, 19.0], [-1.49, 1.02, 19.0], [-0.0, 2.47, 19.0], [-1.49, 3.91, 19.0], [-1.49, 1.13, 21.07], [-0.0, 2.57, 21.07], [-1.49, 4.01, 21.07], [-0.0, 5.45, 21.07], [-0.0, 2.67, 23.14], [-1.49, 4.12, 23.14], [-0.0, 5.56, 23.14], [-1.49, 1.23, 23.14], [-1.49, 4.22, 25.21], [0.0, 5.66, 25.21], [-1.49, 1.34, 25.21], [-0.0, 2.78, 25.21], [-2.99, -0.0, 27.29], [-1.49, 1.44, 27.29], [-2.99, 2.88, 27.29], [-1.49, 4.32, 27.29], [-2.99, 1.84, 6.56], [-4.48, 3.28, 6.56], [-2.99, 4.72, 6.56], [-4.48, 0.4, 6.56], [-4.48, 3.38, 8.64], [-2.99, 4.83, 8.64], [-4.48, 0.5, 8.64], [-2.99, 1.94, 8.64], [-2.99, 4.93, 10.71], [-4.48, 0.61, 10.71], [-2.99, 2.05, 10.71], [-4.48, 3.49, 10.71], [-4.48, 0.71, 12.78], [-2.99, 2.15, 12.78], [-4.48, 3.59, 12.78], [-2.99, 5.03, 12.78], [-2.99, 2.26, 14.85], [-4.48, 3.7, 14.85], [-2.99, 5.14, 14.85], [-4.48, 0.82, 14.85], [-4.48, 3.8, 16.92], [-2.99, 5.24, 16.92], [-4.48, 0.92, 16.92], [-2.99, 2.36, 16.92], [-2.99, 5.35, 19.0], [-4.48, 1.02, 19.0], [-2.99, 2.47, 19.0], [-4.48, 3.91, 19.0], [-4.48, 1.13, 21.07], [-2.99, 2.57, 21.07], [-4.48, 4.01, 21.07], [-2.99, 5.45, 21.07], [-2.99, 2.67, 23.14], [-4.48, 4.12, 23.14], [-2.99, 5.56, 23.14], [-4.48, 1.23, 23.14], [-4.48, 4.22, 25.21], [-2.99, 5.66, 25.21], [-4.48, 1.34, 25.21], [-2.99, 2.78, 25.21], [0.0, 0.0, 27.29], [-4.48, 1.44, 27.29], [0.0, 2.88, 27.29], [-4.48, 4.32, 27.29], [-1.65, 0.82, 47.2], [-3.02, 0.17, 46.55], [-4.61, 5.36, 46.65], [-0.12, 0.97, 46.1], [-3.09, 3.03, 44.99], [-2.87, 5.48, 44.83], [-4.6, 4.23, 44.98], [-1.59, 4.08, 44.68], [-0.19, 5.37, 44.7], [-0.08, 2.85, 44.94], [-3.0, 1.42, 43.83], [-1.34, 4.05, 42.88], [-4.74, 4.13, 43.02], [-0.0, 2.67, 42.92], [-0.05, 5.57, 42.88], [-4.7, 1.26, 42.84], [-1.32, 1.27, 42.81], [-3.07, 4.15, 41.95], [-0.02, 5.76, 41.01], [-0.02, 2.52, 41.01], [-1.52, 1.26, 40.95], [-4.5, 1.26, 40.95], [-3.01, 2.52, 40.88], [-3.01, 5.76, 40.88], [-0.02, 4.14, 39.93], [-4.31, 1.26, 39.07], [-1.71, 1.26, 39.07], [-3.01, 5.58, 39.0], [-3.01, 2.7, 39.0], [-1.71, 4.14, 38.92], [-4.3, 4.14, 38.92], [-0.02, 1.26, 38.06], [-3.01, 2.88, 37.11], [-3.01, 5.4, 37.11], [-4.5, 4.14, 37.05], [-1.52, 4.14, 37.05], [-0.02, 5.4, 36.99], [-0.02, 2.88, 36.99], [-3.01, 1.26, 36.04], [-1.32, 4.14, 35.17], [-4.7, 4.14, 35.17], [-0.02, 2.7, 35.1], [-0.02, 5.58, 35.1], [-4.7, 1.26, 35.02], [-1.32, 1.26, 35.03], [-3.01, 4.19, 34.18], [-0.02, 5.76, 33.2], [-0.02, 2.52, 33.2], [-1.52, 1.24, 33.16], [-4.5, 1.24, 33.16], [-3.01, 2.52, 33.2], [-3.0, 0.02, 33.06], [-5.94, 4.15, 32.11], [-4.3, 1.33, 31.24], [-1.73, 1.36, 31.28], [-3.07, 5.62, 31.07], [-3.03, 2.79, 31.42], [-1.71, 4.1, 31.08], [-4.2, 4.15, 31.23], [-0.03, 1.64, 30.3], [-2.7, 5.55, 29.28], [-1.48, 4.27, 29.24], [-0.2, 3.1, 29.16]], "relaxed_positions_A": [[0.0, 1.84, 6.56], [-1.49, 3.28, 6.56], [0.0, 4.72, 6.56], [-1.49, 0.4, 6.56], [-1.49, 3.38, 8.64], [0.0, 4.83, 8.64], [-1.49, 0.5, 8.64], [0.0, 1.94, 8.64], [0.0, 4.93, 10.71], [-1.49, 0.61, 10.71], [0.0, 2.05, 10.71], [-1.49, 3.49, 10.71], [-1.49, 0.71, 12.78], [0.0, 2.15, 12.78], [-1.49, 3.59, 12.78], [0.0, 5.03, 12.78], [0.0, 2.26, 14.85], [-1.49, 3.7, 14.85], [0.0, 5.14, 14.85], [-1.49, 0.82, 14.85], [-1.49, 3.8, 16.92], [0.0, 5.24, 16.92], [-1.49, 0.92, 16.92], [0.0, 2.36, 16.92], [0.0, 5.35, 19.0], [-1.49, 1.02, 19.0], [0.0, 2.47, 19.0], [-1.49, 3.91, 19.0], [-1.49, 1.13, 21.07], [0.0, 2.57, 21.07], [-1.49, 4.01, 21.07], [0.0, 5.45, 21.07], [-0.0, 2.67, 23.15], [-1.49, 4.12, 23.14], [0.0, 5.55, 23.13], [-1.5, 1.23, 23.11], [-1.5, 4.23, 25.23], [-0.0, 5.66, 25.19], [-1.49, 1.33, 25.22], [-0.0, 2.78, 25.19], [-3.0, 0.02, 27.38], [-1.51, 1.44, 27.2], [-3.05, 2.84, 27.17], [-1.5, 4.31, 27.3], [-2.99, 1.84, 6.56], [-4.48, 3.28, 6.56], [-2.99, 4.72, 6.56], [-4.48, 0.4, 6.56], [-4.48, 3.38, 8.64], [-2.99, 4.83, 8.64], [-4.48, 0.5, 8.64], [-2.99, 1.94, 8.64], [-2.99, 4.93, 10.71], [-4.48, 0.61, 10.71], [-2.99, 2.05, 10.71], [-4.48, 3.49, 10.71], [-4.48, 0.71, 12.78], [-2.99, 2.15, 12.78], [-4.48, 3.59, 12.78], [-2.99, 5.03, 12.78], [-2.99, 2.26, 14.85], [-4.48, 3.7, 14.85], [-2.99, 5.14, 14.85], [-4.48, 0.82, 14.85], [-4.48, 3.8, 16.92], [-2.99, 5.24, 16.92], [-4.48, 0.92, 16.92], [-2.99, 2.36, 16.92], [-2.99, 5.35, 19.0], [-4.48, 1.02, 19.0], [-2.99, 2.47, 19.0], [-4.48, 3.91, 19.0], [-4.48, 1.13, 21.07], [-2.99, 2.57, 21.07], [-4.48, 4.01, 21.07], [-2.99, 5.45, 21.07], [-2.98, 2.67, 23.12], [-4.48, 4.12, 23.11], [-2.99, 5.55, 23.15], [-4.48, 1.23, 23.12], [-4.49, 4.23, 25.21], [-2.99, 5.67, 25.22], [-4.48, 1.33, 25.21], [-2.99, 2.77, 25.22], [0.03, 0.03, 27.25], [-4.47, 1.44, 27.27], [0.01, 2.86, 27.32], [-4.48, 4.31, 27.2], [-1.64, 0.82, 47.21], [-3.01, 0.16, 46.56], [-4.6, 5.35, 46.66], [-0.11, 0.97, 46.12], [-3.08, 3.02, 45.0], [-2.86, 5.47, 44.84], [-4.59, 4.22, 44.99], [-1.58, 4.07, 44.7], [-0.18, 5.36, 44.71], [-0.08, 2.84, 44.96], [-2.99, 1.41, 43.85], [-1.33, 4.04, 42.9], [-4.73, 4.12, 43.04], [0.0, 2.66, 42.93], [-0.04, 5.56, 42.89], [-4.69, 1.25, 42.85], [-1.31, 1.26, 42.82], [-3.06, 4.14, 41.97], [-0.02, 5.75, 41.02], [-0.02, 2.51, 41.02], [-1.51, 1.25, 40.96], [-4.49, 1.25, 40.96], [-3.0, 2.51, 40.9], [-3.0, 5.75, 40.9], [-0.02, 4.13, 39.95], [-4.3, 1.25, 39.09], [-1.71, 1.25, 39.09], [-3.0, 5.57, 39.01], [-3.0, 2.69, 39.01], [-1.71, 4.13, 38.94], [-4.3, 4.13, 38.94], [-0.02, 1.25, 38.08], [-3.0, 2.87, 37.12], [-3.0, 5.39, 37.12], [-4.49, 4.13, 37.06], [-1.51, 4.13, 37.06], [-0.02, 5.39, 37.0], [-0.02, 2.87, 37.0], [-3.0, 1.25, 36.05], [-1.31, 4.13, 35.19], [-4.69, 4.13, 35.19], [-0.02, 2.69, 35.11], [-0.02, 5.57, 35.11], [-4.69, 1.25, 35.04], [-1.31, 1.25, 35.04], [-3.01, 4.18, 34.19], [-0.02, 5.75, 33.21], [-0.01, 2.51, 33.22], [-1.5, 1.24, 33.16], [-4.5, 1.24, 33.17], [-2.99, 2.51, 33.2], [-2.99, 0.02, 33.07], [-5.92, 4.12, 32.1], [-4.3, 1.32, 31.25], [-1.72, 1.35, 31.29], [-3.06, 5.61, 31.11], [-3.02, 2.79, 31.42], [-1.69, 4.14, 31.08], [-4.18, 4.14, 31.24], [-0.04, 1.47, 30.23], [-2.71, 5.54, 29.3], [-1.38, 4.35, 29.26], [-0.21, 3.05, 29.22]], "largest_force_eV_per_A": 0.056}, "notes_on_the_results": {"warnings": ["The slab of CrN carries a field. The values are less sure for that.", "MgAl₂O₄'s bare levels, and so the dipole, are those of its partly filled plane, and may be far from a real surface's. So may the line-up, where the crystals hardly bond.", "The joined cell has next to no gap in r²SCAN, so the offsets depend on how the states there are filled.", "Alone, the slab of MgAl₂O₄ has rearranged, moving an atom of O by 2.8 Å. Its bare levels are that slab's, and the work is measured against it.", "The joined cell is the search's own, and wasn't started again from the lower bare film, so it may not be the lowest. A lower one would have a higher work, and could have another line-up and dipole.", "The comparison with measurements had each search's own bare slabs and joined cell, so it doesn't test a work that is found this way."], "why_null": "Values of valence_offset_eV, conduction_offset_eV, work_of_separation_J_per_m2, shortest_distance_across_A, interface_dipole_eV, alignment and bonding that aren't known to be sound are left out."}, "run_times": ["structure search with the learned potential PET-MAD and D3 (151 atoms): 338 s on 16 vCPUs (AMD EPYC).", "r²SCAN+rVV10 potentials and edges of a bulk crystal in our DFT code, 2 runs (4 to 14 atoms): 4 to 5 s each on 16 vCPUs (AMD EPYC).", "HSE06 band edges of a bulk crystal in our DFT code, 2 runs (4 to 14 atoms): 11 to 26 s each on 16 vCPUs (Intel Xeon).", "r²SCAN+rVV10 relaxation of a slab in our DFT code, 3 runs (63 to 151 atoms): 44 to 2,468 s each on 16 vCPUs (AMD EPYC).", "r²SCAN+rVV10 single point of a slab in our DFT code, 3 runs (63 to 151 atoms): 21 to 796 s each on 16 vCPUs (AMD EPYC).", "r²SCAN+rVV10 relaxation of the film that starts from the table's slab in our DFT code (63 atoms): 177 s on 16 vCPUs (Intel Xeon).", "r²SCAN+rVV10 single point of the film that starts from the table's slab in our DFT code (63 atoms): 64 s on 16 vCPUs (Intel Xeon).", "HSE06 band edges of CrN, at listed points and over the zone, in our DFT code (4 atoms): 9 s on 16 vCPUs (AMD EPYC).", "HSE06 band edges of MgAl₂O₄, at listed points and over the zone, in our DFT code (14 atoms): 17 s on 16 vCPUs (AMD EPYC)."]}